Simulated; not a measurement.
{"film": "amorphous Ga–Zn oxide (Ga:Zn = 1:2)", "defect": "one Cl in place of an O", "series": "Cl atoms in place of O in amorphous Ga–Zn oxide (Ga:Zn = 1:2), from site to site", "method": "Plane-wave PAW DFT in our DFT code, at the one k-point (¼, ¼, ¼) and at the film's own fixed lattice. r²SCAN found the structures, with the middle of a smooth cutoff at 330 eV in the searches and then at 540 eV. HSE06, DD-PBE0 and HISS are single points at those structures, at 510 eV. DD-PBE0 has 1/ε∞ = 0.302 of exact exchange, by the film's calculated ε∞, and HISS is a double range-separated hybrid. An even number of electrons was relaxed without spin, and then tested for a lower magnetic state in r²SCAN, but not in the hybrids. \"HSE06, relaxed\" is no single point, but has each structure converged again in HSE06. At each charge DFT relaxed starting structures about the site. Where a first round of those gave a form of the wanted sort, with an even number of electrons, a learned potential proposed more. The lowest form of that sort was taken, which needn't be the lowest in the cell. Where hops were searched, it then settled, step by step, into any lower minimum that it reaches with its charge kept, either over less than 0.2 eV or, if that minimum is no hop away, by a way no higher than its lowest hop. The film wasn't annealed about it. At +1 it's the ion Cl⁻ at the chosen O's site, or within 2.5 Å of it. At −1, r²SCAN searched for a form that traps two further electrons on metals, of which one lies within 4.2 Å of that site or of the ion. Where there is none, or the level (+1/−1) lies over the conduction edge, it's a shallow donor as far as this search shows, and any such trap is at most metastable. Its starts had the ion at or beside its site, so that form and level are for an ion that has had no time to diffuse away. Parting into a neutral vacancy and a distant ion is often lower, and is estimated apart, where both were calculated. That adds the vacancy's formation energy to that of the added ion that is its cell's lowest in r²SCAN, with no interaction or barrier. Charge 0 wasn't searched, since all three traps of one electron that we tested gave it to the band in a larger cell. A hop moves the defect by over 1.5 Å, or changes which anions are bonded to each other. It keeps its charge all the way, and in r²SCAN has a barrier back of at least 0.15 eV. Ways on which the charge leaves for a band weren't aimed at, and don't count. A move of under 2.5 Å counts only if the ion both loses a metal and gains one. Changing places with an O was hardly searched. A hop may only cross the void that it's in, and leaving that can take several times as much, so the lowest doesn't show how mobile it is. Its hops were aimed at places between the film's atoms. Most leave its own site vacant, though an O may move in. Those by way of a second vacancy, which may be far lower, weren't searched. A hop's barrier is r²SCAN's highest saddle over the start, with no zero-point energy or correction for images. Where it has several, those within 0.1 eV of that one were tested too, and some lower ones, as where its prefactor is large. Its rate adds the waiting time over any of them that lengthens the wait by a quarter or more in some method. An untested one may still be the slowest. A rate is along that one way, and counts no time in any minimum but the start. A hop's end may fall further. A single hop may be undone, so these aren't the activation energies of diffusion. Climbing-image nudged elastic bands (NEBs) ran towards the likeliest neighbouring minima. A saddle was sought at each hump, and any that converged was relaxed down both sides, until saddles, or NEBs with no hump, joined the two ends, or a few rounds had run. The lowest hops found are given, with each sort of end in turn. Rates are from harmonic transition-state theory with quantum modes and no thermal expansion, times Skodje and Truhlar's tunnelling factor for a parabolic barrier. A prefactor is one saddle's rate divided by exp(−barrier/kT), so it includes the zero-point energy, which the barrier leaves out. Every method's rate has r²SCAN's prefactor, in which any other mode within 15 cm⁻¹ of zero counts as 15. The modes are the whole cell's, at the lower cutoff. Structures and charges are r²SCAN's. A way that was still unjoined after a few rounds of NEBs was dropped, unless those put it under every joined hop, in which case more were run. In, Ga and Zn count as bonded to O, F or N within 2.65, 2.35 and 2.5 Å, and to Cl within 0.35 more. Two anions are bonded within 2.1 Å, or 2.3 with Cl. A metal's count of O leaves out an added O₂. Its bond to O is broken or made if it passes that length by 0.15 Å on both sides.", "film's_making": "The film is modelled by 7 cubic, periodic and stoichiometric cells of 156 atoms, with no surface and no hydrogen of their own. A learned potential cooled each from a melt, at 30 K/ps from 1,900 to 700 K, at no pressure. Most compositions were cooled more slowly, but those like this one then tend to crystallise. 1 more of this film's cells was dropped for beginning to crystallise. r²SCAN relaxed the cells to zero pressure, though a cube keeps a shear stress of about 1 GPa, and aged them: it put a vacancy (neutral, and +2) or a proton at each O, or a hydride beside each metal atom, relaxed, undid that and relaxed again, and kept any form that was over 0.04 eV lower with no O–O or metal–metal bond. A wider search can still find lower ones. A sputtered or ALD film isn't made so, and its structure may differ.", "known_errors": "At 14 sites of seven such defects in two compositions, r²SCAN's search was repeated with about twice the starts and paths. Two, of F and Cl in an O's place, found lower starts and hadn't ended. Of the others' 14 lowest barriers, eight stayed within 0.05 eV, and six fell, by 3 to 23%, so a lower hop is often missed. Converged again in cells four times as large, in r²SCAN at the lower cutoff, 13 barriers moved by 0.06 eV (root mean square; 4% of their mean), and one of them by about 20%. Another, which moves 26 atoms, didn't converge there. At the same structures, 94 r²SCAN barriers, none of them O₂'s, differed in VASP by 0.05 eV (root mean square; 4% of their mean), and the oxide ion's by 9%. Against the RPA at the same structures, 131 barriers of F, Cl, N₂ and the oxide ion differed by 8% in r²SCAN, 4% in HSE06, 5% in DD-PBE0 and 14% in HISS (root mean squares, over their mean of 1.3 eV). These defects' prefactors weren't tested, and nor was the harmonic approximation.", "lab_check": "We know of no measured barrier or rate that is surely this defect's, so these values are unchecked.", "cell": {"atoms": "Ga24 Zn48 O84", "side_Å": 12.62, "film's_density_g/cm³": 5.14}, "site": "cell 7, site 107 (GaZn3), an O that was chosen at random, apart from its cell's others", "charges": [{"charge": "+1", "start": {"it_is": "a chloride ion", "its_anions": [{"atom": "Cl", "its_metals_(and_how_many_O_each_has)": "Ga at 2.24 Å (3 O), Zn at 2.38 Å (3 O), Zn at 2.77 Å (4 O)", "Bader_charge_e": -0.63}]}, "search": "36 relaxations at neighbouring places, 33 NEBs and 30 saddles, some of which may be the same", "hops": [{"hop": "Cl moves to another place", "its_move_Å": 3.25, "its_metals": {"kept": "none", "lost": "GaZn2", "gained": "Zn3"}, "from_its_site_at_the_start_and_the_end_Å": [0.6, 3.5], "an_O_ends_within_1_Å_of_where_it_was": false, "saddles_on_the_way": 2, "film's_change": {"furthest_move": "Cl by 3.25 Å", "move_over_0.5_Å": "1 Cl, 1 O, 1 Zn and 1 Ga", "bonds_broken": "1 Ga–O and 3 Zn–O", "bonds_made": "1 Ga–O and 1 Zn–O"}, "saddle": {"its_unstable_mode_moves_most": "Cl", "its_anions": [{"atom": "Cl", "its_metals_(and_how_many_O_each_has)": "Zn at 2.41 Å (3 O), Zn at 2.44 Å (4 O)", "Bader_charge_e": -0.68}], "atoms_within_3.5_Å_of_the_moving_Cl_xyz": "Cl 0.00 0.00 0.00; Zn 1.93 0.37 -1.39; Zn 1.91 -0.80 1.29; O 0.50 0.65 -2.78; O -2.59 -0.11 -1.31; O -1.79 -1.89 1.32; Ga -1.27 0.09 -2.66; O 1.13 0.14 2.75; O 2.96 0.64 0.28; Ga -2.63 -1.62 -0.29; Zn 0.36 1.82 2.49; O 2.86 -1.99 0.18", "imaginary_wavenumber_cm⁻¹": 69}, "end": {"it_is": "a chloride ion", "its_anions": [{"atom": "Cl", "its_metals_(and_how_many_O_each_has)": "Zn at 2.40 Å (3 O), Zn at 2.45 Å (4 O), Zn at 2.77 Å (4 O)", "Bader_charge_e": -0.69}]}, "end_over_the_start_eV": {"r²SCAN": 1.91, "HSE06": 1.96, "DD-PBE0": 1.98, "HISS": 2.02, "HSE06, relaxed": 1.96}, "barrier_eV": {"r²SCAN": 2.11, "HSE06": 2.17, "DD-PBE0": 2.21, "HISS": 2.28, "HSE06, relaxed": 2.16}, "barrier's_range_across_methods": {"eV": 0.16, "percent_of_their_mean": 7}, "zero-point_change_eV": -0.01, "rates": {"100 °C": {"prefactor_THz": 60.0, "log10_of_the_rate_per_second": {"r²SCAN": -14.8, "HSE06": -15.5, "DD-PBE0": -16.0, "HISS": -17.0, "HSE06, relaxed": -15.5}, "range_in_decades": 2.2}, "250 °C": {"prefactor_THz": 62.0, "log10_of_the_rate_per_second": {"r²SCAN": -6.6, "HSE06": -7.1, "DD-PBE0": -7.5, "HISS": -8.1, "HSE06, relaxed": -7.1}, "range_in_decades": 1.6}, "400 °C": {"prefactor_THz": 63.0, "log10_of_the_rate_per_second": {"r²SCAN": -2.0, "HSE06": -2.4, "DD-PBE0": -2.7, "HISS": -3.2, "HSE06, relaxed": -2.4}, "range_in_decades": 1.2}}}], "barriers_of_the_other_hops_that_were_found,_in_r²SCAN_at_the_lower_cutoff_eV": [2.86, 2.88, 3.01, 3.1, 3.35, 3.46], "notes": ["While its hops were searched, it settled 0.28 eV under the first search's lowest form, in r²SCAN, and they start from there."]}], "note_on_the_runs": "A run of rough relaxations has up to four, with the time of all and the steps of the longest.", "run_times": ["rough r²SCAN relaxations of a search, in our DFT code, 10 runs (156 atoms): 414 to 1,220 s each on 4 vCPUs (AMD EPYC, Intel Xeon).", "rough r²SCAN bands, with their saddles and descents, in our DFT code, 33 runs (156 atoms): 249 to 4,031 s each on 4 vCPUs (AMD EPYC, Intel Xeon).", "r²SCAN saddle search and single point, in our DFT code (156 atoms): 417 s on 8 vCPUs (Intel Xeon).", "single points in HSE06, DD-PBE0, HISS, with the search for lower states, in our DFT code, 2 runs (156 atoms): 44 to 45 s each on one H100.", "HSE06 saddle search and single point, in our DFT code (156 atoms): 31 s on one H100.", "r²SCAN relaxation and single point, in our DFT code (156 atoms): 306 s on 8 vCPUs (Intel Xeon).", "HSE06 relaxation and single point, in our DFT code (156 atoms): 28 s on one H100.", "the whole cell's rough r²SCAN force constants, by finite differences, in our DFT code, 2 runs (156 atoms): 152 to 165 s each on one H100."]}